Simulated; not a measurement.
{"formula": "Ir2Al9", "space_group": "P2_1/c", "property": "plasma frequency and Fermi velocity", "method": {"name": "r²SCAN", "program": "The DFT code and BoltzTraP2 26.3.1", "known_error": "In our tests on 28 metals, its plasma frequencies missed the measured ones by 13% in the median and were mostly too high, most of all in the magnets Fe and FeSn, at 1.7 and 2.6 times the measured."}, "notes": ["BoltzTraP2 interpolated the bands from 445 irreducible k-points. The sums over the Fermi surface are at 300 K, without spin–orbit coupling. The plasma frequency is Drude's, unscreened. All electrons are taken to have one mean free path λ, which isn't calculated. Correlations that make electrons heavier are left out."], "structure": {"cell": {"a": 6.356, "b": 6.434, "c": 8.709, "beta": 95.09}, "sites": [["Ir", "4e", 0.2637, 0.1233, 0.8312], ["Al", "2a", 0, 0, 0], ["Al", "4e", 0.0984, 0.714, 0.2258], ["Al", "4e", 0.2142, 0.1045, 0.5393], ["Al", "4e", 0.3879, 0.6933, 0.4983], ["Al", "4e", 0.4023, 0.0198, 0.2719]], "relaxed_in": "r²SCAN", "starting_structure": "a guess, made by putting other elements into another crystal's structure, and relaxing or resizing it with learned potentials"}, "values": {"plasma_frequency_eV": 3.05, "rms_fermi_velocity_1e5_m_per_s": 5.25, "resistivity_times_mean_free_path_1e-16_ohm_m2": 30.3, "lowest_plasma_frequency_eV": 2.42, "highest_plasma_frequency_eV": 3.69, "resistivity_times_mean_free_path_along_best_axis_1e-16_ohm_m2": 22.6, "resistivity_times_mean_free_path_along_worst_axis_1e-16_ohm_m2": 41.7}, "ground_state": {"method": "r²SCAN", "program": "dft", "energy_above_hull_meV_per_atom": 0, "magnetic_order": "none"}, "notes_on_the_results": {"notes": ["The plasma frequency is 3.69 eV at 3° from the normal to the bc plane, 2.89 at 3° from c and 2.42 along b, with a root mean square of 3.05. On their own k-mesh, these sums have 0.21 states per eV and atom at the Fermi level.", "The resistivity times λ is 22.6 × 10⁻¹⁶ Ω m² along a, 32.5 normal to the ab plane and 41.7 along b, with a harmonic mean of 30.3.", "The remaining notes are on the crystal's structure and ground state.", "The crystal's relaxation began in space group Pc with 22 atoms in the primitive cell, and ended within 0.03 Å of the higher symmetry of space group P2_1/c."]}, "run_times": {"this_property": ["r²SCAN single point with band energies, 5 runs (22 atoms, 120 k-points): from 15 s (bands at 63 k-points) to 32 s (bands at 445 k-points) on 16 vCPUs (AMD EPYC), summing to 2.1 min.", "BoltzTraP2, band interpolation and Boltzmann transport, 3 runs (22 atoms, 6 bands): from 3 s (63 irreducible k-points) to 4 s (176 irreducible k-points) on 4 vCPUs (AMD EPYC), summing to 10 s.", "Together these used 34 vCPU-minutes."]}}